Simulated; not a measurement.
{"title": "Diffusion of Ta through Pd₂Si, as an interstitial", "series": ["Guests in Pd₂Si, between the sites", "Ta in silicides, between the sites"], "method": "Plane-wave PAW DFT in our DFT code, in a neutral periodic cell of the ideal crystal, of fixed size, at 0 K, with no zero-point energy or spin–orbit coupling. The learned potential PET-OMat-S 1.0 proposed starting structures, and gives none of the values. r²SCAN relaxed them with quicker settings: a 2×2×2 k-mesh, a smearing of 0.2 eV, coarser grids, larger cores for a host's late metals, and plane waves that fade out around 390 eV. r²SCAN's energies are single points at those structures, on a 6×6×5 mesh (interpolated from a coarser one) with that cutoff at 390 eV and a search for lower electronic and magnetic states, and are extrapolated from a smearing of 0.1 eV to none. PBEsol, RPBE and optB86b-vdW gave single points on the coarse mesh, with spin only where r²SCAN has moments and with those structures stretched to each one's own lattice, and take r²SCAN's correction for the mesh. Tantalum has 13 valence electrons.", "search": "The potential found 13 forms and tried 57 paths between them. r²SCAN then made 24 relaxations, screened the saddles that could matter by single points, and made 16 climbing-image elastic bands, from bent starts. No saddle's vibrations were calculated. The search lets the guest push out a host atom that stays near, but adds no other defect to the ideal crystal. This is diffusion through the perfect lattice, while in a real film grain boundaries are often much faster.", "definitions": "The migration barrier is the highest saddle of the lowest path found on which the guest can travel without end, over the defect's lowest form. The highest saddle over the guest's own element is the solution energy plus the barrier. The guest comes from body-centred cubic Ta. A relaxation volume is by how much the defect would swell the crystal at a fixed shape (which the bulk modulus also assumes), and directions are on the conventional cell's three axes.", "known_errors": "Interstitials' barriers in compounds haven't been checked against measurements. In tests, a final mesh 1.6 times as dense moved 9 barriers by 0.01 eV on average (0.4% of their size, and 0.03 eV at most), and 21 vacancies' formation energies by 0.03 eV on average (1.4% of their size, and 0.13 eV at most). Cells of twice the size moved 14 barriers by 0.09 eV on average (3.0% of their size, and 0.39 eV at most), and 12 vacancies' formation energies by 0.07 eV on average (2.3% of their size, and 0.29 eV at most). VASP in our DFT code's place moved 7 barriers by 0.01 eV on average (0.3% of their size, and 0.02 eV at most), and 4 vacancies' formation energies by 0.01 eV on average (0.3% of their size, and 0.02 eV at most). The search can miss a lower path or form. Of 53 routes that a test searched again, twice as hard and with other potentials, 4 ended with a saddle or a resting form over 0.1 eV lower, and 2 with one that much higher, by up to 23% of the barrier. ", "host": {"name": "Pd₂Si", "structure": "Fe₂P type", "space_group": "P-62m (189)", "r²SCAN lattice constants, Å": [6.468, 6.468, 3.505], "r²SCAN bulk modulus, GPa": 194, "supercell": "108 sites, at least 11.2 Å from their images", "formation energy, eV per atom": {"r²SCAN": -0.69, "PBEsol": -0.76, "RPBE": -0.66, "optB86b-vdW": -0.67}, "r²SCAN mean Bader charges, e": {"Pd": -0.39, "Si": 0.78}, "r²SCAN chemical potentials, in eV from the pure elements'": {"Pd-rich": {"Pd": 0.0, "Si": -2.08}, "Si-rich": {"Pd": -1.04, "Si": 0.0}}}, "values": {"migration barrier, eV": {"r²SCAN": 2.38, "PBEsol": 2.59, "RPBE": 2.15, "optB86b-vdW": 2.42}, "solution energy, eV": {"r²SCAN": 1.41, "PBEsol": 1.52, "RPBE": 1.28, "optB86b-vdW": 1.41}, "highest saddle over the guest's own element, eV": {"r²SCAN": 3.79, "PBEsol": 4.1, "RPBE": 3.43, "optB86b-vdW": 3.83}, "directions": "That barrier is for travel along [0 0 1] or any equivalent.", "migration barrier in all three dimensions (an upper bound), eV": {"r²SCAN": 3.42, "PBEsol": 3.59, "RPBE": 3.14, "optB86b-vdW": 3.39}, "agreement": "r²SCAN, PBEsol, RPBE and optB86b-vdW put the migration barrier from 2.15 to 2.59 eV, a spread of 18% of r²SCAN's value."}, "rates": {"about": "Each is log₁₀ of a rate in s⁻¹, as ν exp(−E/kT) with that functional's energy. ν is 1.9 THz, the frequency in a sine-shaped well of the limiting hop's r²SCAN height, length and mass. That leaves out the entropy and the number of equivalent hops, which can add two or more decades, and an error of 0.1 eV is 0.75 decades at 400 °C.", "one interstitial's passages over the highest saddle": {"100 °C": {"r²SCAN": -19.9, "PBEsol": -22.6, "RPBE": -16.7, "optB86b-vdW": -20.5}, "400 °C": {"r²SCAN": -5.6, "PBEsol": -7.1, "RPBE": -3.8, "optB86b-vdW": -5.9}, "800 °C": {"r²SCAN": 1.1, "PBEsol": 0.1, "RPBE": 2.2, "optB86b-vdW": 0.9}}}, "the lowest form, in r²SCAN": {"form": "The guest lies off the sites, 1.75 Å from the nearest. Empty or shared sites: Si (1.8 Å from the guest), Si (1.8 Å from the guest). An atom of Si (2.6 Å from the guest) lies off the sites, 2.39 Å from an atom of Pd. An atom of Si (2.6 Å from the guest) lies off the sites, 2.39 Å from an atom of Pd.", "guest's nearest atoms' distances, Å": {"Pd": [2.51, 2.52, 2.52, 2.92, 2.92, 2.92, 2.92, 2.93, 2.93], "Si": [2.58, 2.58]}, "guest's Bader charge, e": 1.32, "guest's Bader volume, Å³": 13.5, "guest's moment, μB": 0.0, "relaxation volume, Å³": 21.0, "atoms around the guest (x y z from it, Å)": "Pd 2.43 -0.64 0.00; Pd -1.78 -1.78 0.00; Pd -0.66 2.43 0.00; Si 0.00 0.00 -2.58; Si 0.00 0.00 2.58; Pd -2.30 0.41 -1.76; Pd 0.80 -2.19 -1.76; Pd 0.80 -2.19 1.76; Pd -2.30 0.41 1.76; Pd 1.50 1.80 -1.76; Pd 1.50 1.80 1.76"}, "the highest saddle, in r²SCAN": {"on a hop in which": "the guest moves 3.84 Å, an atom of Pd moves 1.89 Å and an atom of Si moves 1.04 Å", "guest's nearest atoms' distances, Å": {"Si": [2.48, 2.61, 3.03], "Pd": [2.51, 2.52, 2.68, 2.76, 2.91, 2.96]}, "guest's Bader charge, e": 1.4, "guest's Bader volume, Å³": 14.1, "guest's moment, μB": 0.0, "relaxation volume, Å³": 30.5, "atoms around the guest (x y z from it, Å)": "Si 2.35 0.64 0.48; Pd 0.35 -2.41 0.58; Pd -2.15 0.48 -1.22; Si 0.52 0.81 2.43; Pd -1.03 2.41 0.57; Pd 2.19 -1.21 -1.17; Pd -0.15 -0.76 -2.81; Pd -1.85 0.38 2.29; Si -2.75 -1.13 0.60; Pd -1.76 -2.43 -1.22; Pd 2.11 -1.12 2.35; Pd 1.38 2.93 -1.03; Si 0.55 -2.87 -1.82"}, "path": {"about": "Energies here are r²SCAN's with the quicker settings, over form A, which is the lowest with the final ones. These hops can be repeated without end, and each round advances the guest by 7.01 Å along [0 0 1] on average.", "forms": {"A": {"energy, eV": 0.0, "form": "The guest lies off the sites, 1.75 Å from the nearest. Empty or shared sites: Si (1.8 Å from the guest), Si (1.8 Å from the guest). An atom of Si (2.6 Å from the guest) lies off the sites, 2.39 Å from an atom of Pd. An atom of Si (2.6 Å from the guest) lies off the sites, 2.39 Å from an atom of Pd."}, "B": {"energy, eV": 0.27, "form": "The guest is on a site of Pd, 0.44 Å from its centre. An atom of Pd (2.5 Å from the guest) lies off the sites, 2.42 Å from an atom of Si."}}, "hops": [{"from": "A", "to": "B", "in which": "the guest moves 3.84 Å, an atom of Pd moves 1.89 Å and an atom of Si moves 1.04 Å", "top, eV": 2.41}, {"from": "B", "to": "A", "in which": "the guest moves 3.84 Å, an atom of Pd moves 1.89 Å and an atom of Si moves 1.04 Å", "top, eV": 2.41}]}, "run_times": ["r²SCAN relaxation of the perfect supercell, in our DFT code (108 atoms): 83 s on 16 vCPUs (AMD EPYC).", "r²SCAN single points at the full cutoff, on the fine mesh with a search for lower electronic states, and on the coarse mesh, in our DFT code, 5 runs (108 to 109 atoms): 28 to 42 s each on one H100.", "single points in PBEsol, RPBE, optB86b-vdW, in our DFT code, 2 runs (108 to 109 atoms): 11 to 22 s each on one H100.", "relaxations of a reference crystal or molecule in each functional, in our DFT code, 8 runs (1 to 9 atoms): 5 to 43 s each on 8 vCPUs (AMD EPYC, Intel Xeon).", "a search for forms and paths with the learned potential PET-OMat-S 1.0, which only proposes structures, 2 runs (109 atoms): 964 to 1,517 s each on 8 vCPUs (AMD EPYC).", "a stretch of the search for the lowest path, which is many r²SCAN relaxations and elastic bands, in our DFT code (109 atoms): 657 s on one H100."]}